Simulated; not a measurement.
{"series": "Ordered monolayers: R = 12,12,12-trifluorododecyl; bare W(110); 4.04 molecules per nm²", "what_changes": "the head", "about": "These values are gathered from the members' own records, and the series may have further members that aren't given here. A pair of members is compared in the methods that have both. The methods disagree on it if two put it in opposite orders, each by more than any stated margin, and it's otherwise too close to tell if one is within that margin. Signs are counted likewise. A percentage is null where the mean size is within the margin. Agreement between methods doesn't show that they're right.", "quantities": [{"quantity": "the energy of the equation, per molecule, in eV", "methods_and_checks": ["Plane-wave PAW DFT in VASP 6.6.1, at 0 K with no vibrations. rev-vdW-DF2 relaxed the structures, and r²SCAN+rVV10, optB88-vdW and BEEF-vdW are single points on those. These calculations missed our marks against measured monolayers, as their changes of work function are off by 69 to 87%, mostly too negative, and their energies are unchecked. A second, harder search of 55 random layers found a packing over 0.1 eV lower for 3 of them, by up to 0.3 eV (16%). It moved their changes of work function, which depend strongly on the packing, by about 0.14 eV (12%) on average, and by up to 1.6 eV."], "members": [{"member": "R–COOH → RCOO* + ½ H₂", "note": "A carboxylate has bent over, and binds through its carbon too, with two single C–O bonds. Its dipole is unlike the upright form's.", "rev-vdW-DF2": -3.1, "r²SCAN+rVV10": -3.28, "optB88-vdW": -3.57, "BEEF-vdW": -2.58}, {"member": "R–PO(OH)₂ → RPO₃H* + ½ H₂", "rev-vdW-DF2": -3.65, "r²SCAN+rVV10": -3.89, "optB88-vdW": -4.15, "BEEF-vdW": -3.03}, {"member": "R–SH → RS* + ½ H₂", "rev-vdW-DF2": -3.38, "r²SCAN+rVV10": -3.59, "optB88-vdW": -3.7, "BEEF-vdW": -2.95}], "agreement": {"margin": 0.1, "all methods": {"on_each_member's_sign": {"agree": 3, "disagree": 0}, "on_each_pair's_order": {"agree": 2, "disagree": 0, "too_close_to_tell": 1}}, "r²SCAN+rVV10 against rev-vdW-DF2": {"on_each_member's_sign": {"agree": 3, "disagree": 0}, "on_each_pair's_order": {"agree": 3, "disagree": 0}, "mean_difference": -0.21, "mean_absolute_difference_as_percent_of_the_mean_size": 6.2, "mean_absolute_difference_in_changes_between_members_as_percent_of_their_mean_size": 10.9}, "optB88-vdW against rev-vdW-DF2": {"on_each_member's_sign": {"agree": 3, "disagree": 0}, "on_each_pair's_order": {"agree": 3, "disagree": 0}, "mean_difference": -0.43, "mean_absolute_difference_as_percent_of_the_mean_size": 12.7, "mean_absolute_difference_in_changes_between_members_as_percent_of_their_mean_size": 32.7}, "BEEF-vdW against rev-vdW-DF2": {"on_each_member's_sign": {"agree": 3, "disagree": 0}, "on_each_pair's_order": {"agree": 2, "disagree": 0, "too_close_to_tell": 1}, "mean_difference": 0.523, "mean_absolute_difference_as_percent_of_the_mean_size": 15.5, "mean_absolute_difference_in_changes_between_members_as_percent_of_their_mean_size": 34.5}}}, {"quantity": "the change of work function, in eV", "methods_and_checks": ["Plane-wave PAW DFT in VASP 6.6.1, at 0 K with no vibrations. rev-vdW-DF2 relaxed the structures, and r²SCAN+rVV10, optB88-vdW and BEEF-vdW are single points on those. These calculations missed our marks against measured monolayers, as their changes of work function are off by 69 to 87%, mostly too negative, and their energies are unchecked. A second, harder search of 55 random layers found a packing over 0.1 eV lower for 3 of them, by up to 0.3 eV (16%). It moved their changes of work function, which depend strongly on the packing, by about 0.14 eV (12%) on average, and by up to 1.6 eV."], "members": [{"member": "R–COOH → RCOO* + ½ H₂", "note": "A carboxylate has bent over, and binds through its carbon too, with two single C–O bonds. Its dipole is unlike the upright form's.", "rev-vdW-DF2": -0.51, "r²SCAN+rVV10": -0.62, "optB88-vdW": -0.44, "BEEF-vdW": -0.4}, {"member": "R–PO(OH)₂ → RPO₃H* + ½ H₂", "rev-vdW-DF2": -1.82, "r²SCAN+rVV10": -1.92, "optB88-vdW": -1.78, "BEEF-vdW": -1.7}, {"member": "R–SH → RS* + ½ H₂", "rev-vdW-DF2": -0.98, "r²SCAN+rVV10": -1.1, "optB88-vdW": -0.94, "BEEF-vdW": -0.87}], "agreement": {"margin": 0.3, "all methods": {"on_each_member's_sign": {"agree": 3, "disagree": 0}, "on_each_pair's_order": {"agree": 3, "disagree": 0}}, "r²SCAN+rVV10 against rev-vdW-DF2": {"on_each_member's_sign": {"agree": 3, "disagree": 0}, "on_each_pair's_order": {"agree": 3, "disagree": 0}, "mean_difference": -0.11, "mean_absolute_difference_as_percent_of_the_mean_size": 10.0, "mean_absolute_difference_in_changes_between_members_as_percent_of_their_mean_size": 1.5}, "optB88-vdW against rev-vdW-DF2": {"on_each_member's_sign": {"agree": 3, "disagree": 0}, "on_each_pair's_order": {"agree": 3, "disagree": 0}, "mean_difference": 0.05, "mean_absolute_difference_as_percent_of_the_mean_size": 4.5, "mean_absolute_difference_in_changes_between_members_as_percent_of_their_mean_size": 2.3}, "BEEF-vdW against rev-vdW-DF2": {"on_each_member's_sign": {"agree": 3, "disagree": 0}, "on_each_pair's_order": {"agree": 3, "disagree": 0}, "mean_difference": 0.113, "mean_absolute_difference_as_percent_of_the_mean_size": 10.3, "mean_absolute_difference_in_changes_between_members_as_percent_of_their_mean_size": 0.8}}}]}